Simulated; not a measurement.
{"material": "Pm-3m PrCd(110) on I4/mmm Bi₂O₂Se(103)", "family": "metals on semiconductors and insulators", "design": {"substrate": "Bi2O2Se", "film": "PrCd", "fit": 1}, "method": "One abrupt interface between two stoichiometric slabs in vacuum, at 0 K, with the film strained to the substrate. Indices are on the axes of each space group's standard setting. Each crystal was relaxed beforehand in r²SCAN+rVV10 in VASP. The learned potential PET-MAD ranked its faces and endings, and with D3 chose the arrangement, and but for magnetic metals and some other magnets set the film's thinning and inner displacements and each slab's far face, which DFT holds as they are. r²SCAN+rVV10 in our DFT code (PAW, 480 eV, dipole correction) relaxed up to 6 Å on each side of the interface, and the same atoms of each slab alone, for up to three pairs of endings. The values are those of the pair with the highest work of separation less the cost of its two cuts, which is the potential's less what the bare slabs gain in DFT. Band edges are those of the unstrained bulk crystals in HSE06, plus any spin–orbit shift, lined up by the atoms' potentials in each slab's middle, and followed to the interface along any field there. The spin–orbit shifts of Bi₂O₂Se are HSE06's own, on that build. They're how far the whole zone's edges move, against the mean potential, when the coupling is turned on.", "check_against_measurements": {"summary": "The barriers were compared with published measurements on 249 pairs, whatever face was measured and with a pair's two barriers related by its measured gap, and were 0.45 eV off for electrons and 0.53 for holes (root mean square), with the largest misses on wide gaps. Their differences between two substrates under one metal beat predicting none, though for electrons only narrowly without the gaps of over 5 eV, but those between two metals on one substrate didn't: they were 0.44 eV off against 0.38, though 70% of those measured at 0.2 eV or more had the right sign. The works were compared with those of 62 pairs, mostly from liquid drops on ceramics or glass and then raised by 28% (the median by which the solid metals' calculated surface energies exceed their liquids' measured surface tensions), and were 0.76 J/m² too high on average, most of all on nitrides, SiC and diamond, and their differences were worse than predicting none (1.04 against 0.54 J/m²). The dipole is unchecked. Where two metals' barriers were calculated to differ by 0.65 eV or more, the measured difference was typically a third of that, so a ranking of metals is the calculation's, and may not hold in real contacts. The 25 electron barriers that were calculated at 0.6 eV or less, with 1.5 eV or more for holes, were 0.5 eV too low on average. About a fifth of the library was added after this comparison: most of its magnets, ordered alloys and semimetals, every crystal of over 24 atoms, and those with Pr, Nd or a noble gas. Eleven electron barriers with those metals, seven of them Cr's, were then 0.77 eV off, or 0.43 without Cr on BN, which was 2.2 eV too low. Three more were stopped unfinished.", "properties": {"electron barrier": {"bar": "missed, with an error in a change of substrate of 0.63 eV, against a bar of 0.40 and 1.31 for predicting no change", "least_change_taken_as_resolved": "0.65 eV"}, "hole barrier": {"bar": "missed, with an error in a change of substrate of 0.80 eV, against a bar of 0.40 and 1.71 for predicting no change", "least_change_taken_as_resolved": "0.8 eV"}}, "failed": {"a barrier's change between two metals on one substrate": "an error of 0.44 eV, against a bar of 0.40 and 0.38 for predicting no change", "work of separation": "an error in a change of 1.04 J/m², against a bar of 0.45 and 0.54 for predicting no change"}}, "known_limit": "Against measurements of liquid metals on crystals with a gap, this method's works of separation did worse than predicting no change. They are those of ideal, clean faces, and can be many times the measured ones, above all on diamond, SiC and nitrides. Our DFT code often warns that a k-mesh, which is shifted off Γ, lacks the crystal's symmetry. For 107 bulk crystals with that warning, the HSE06 gaps were within 0.1 eV of VASP's. Its effect on the slabs is untested.", "warnings": ["The 4f electrons of Pr are held in the core, as for a trivalent atom, by pslibrary's PAW files with an added f projector that was set by agreement with VASP.", "Nothing tests how far the two crystals would react in time, or whether this interface could be grown. Other faces, endings or oxygen contents can give very different values."], "caution": "Some of these results are doubtful; see the notes after them.", "substrate": {"formula": "Bi2O2Se", "space_group": "I4/mmm", "lattice_lengths_A": [3.884, 3.884, 12.224], "face": "(103)", "cells_in_the_ending": 1, "outer_planes_before_relaxing": "O, BiSe at 0.6 Å, Bi at 0.9 Å, O at 1.4 Å", "on_the_relaxed_bare_face": "each element's outermost atom lies at a depth of 0.0 Å for O, 0.6 Å for Bi and 0.8 Å for Se", "hse06_gap_eV": 0.86, "r2scan_rvv10_gap_without_spin_orbit_coupling_eV": 0.85, "spin_orbit_coupling_included": true, "bare_ionisation_energy_eV": 5.48, "bare_electron_affinity_eV": 4.62}, "film": {"formula": "PrCd", "space_group": "Pm-3m", "lattice_lengths_A": [3.85, 3.85, 3.85], "face": "(110)", "cells_in_the_ending": 1, "outer_planes_before_relaxing": "PrCd, PrCd at 2.7 Å", "on_the_relaxed_bare_face": "each element's outermost atom lies at a depth of 0.0 Å for Cd and 0.1 Å for Pr", "note": "The lattice lengths are the unstrained crystal's, and the bare levels the strained film's.", "bare_work_function_eV": 3.44}, "fit": "3 cells of PrCd(110) on 2 of Bi₂O₂Se(103), with [001] along [010], in 65.6 Å² and 110 atoms; the film is strained by +3.4% and +0.9% in the plane and −1.7% along its normal", "values": {"electron_barrier_eV": null, "hole_barrier_eV": null, "work_of_separation_J_per_m2": 2.08, "shortest_distance_across_A": 2.3, "interface_dipole_eV": null}, "standard_errors": {"electron_barrier_eV": null, "hole_barrier_eV": null, "interface_dipole_eV": null}, "definitions": {"electron_barrier_eV": "The substrate's conduction edge less the Fermi level.", "hole_barrier_eV": "The Fermi level less the substrate's valence edge.", "work_of_separation_J_per_m2": "The energy to part the interface into two relaxed slabs, with the film still strained.", "shortest_distance_across_A": "The shortest distance between an atom of the substrate and one of the film.", "interface_dipole_eV": "How far joining raises the film's levels against the substrate's, from where a common vacuum level puts them.", "standard_errors": "Rough allowances for tied endings, a field in a slab, charge in r²SCAN's bands or a semimetal's gap on the k-mesh. They aren't statistical, and leave out the method's own error."}, "search": ["the learned potential PET-MAD, with D3's dispersion, relaxed 32 placings, and has a work of separation of 2.17 J/m² for this one", "Bi₂O₂Se ends, before relaxing and in one cell of its face, in O, BiSe at 0.6 Å, Bi at 0.9 Å, O at 1.4 Å", "PrCd ends, before relaxing and in one cell of its face, in PrCd, PrCd at 2.7 Å", "the potential has no spin, and was given La in place of Pr"], "other_endings": [], "bonding": "shortest distance across 2.30 Å (Pr–O, the film's atom first); contacts within 1.17 times their covalent radii and 0.7 Å of both atoms' shortest: Pr–O 4.6 per nm² at 2.30–2.42 Å, Cd–Se 3.0 per nm² at 2.75 Å, Cd–Bi 1.5 per nm² at 3.01 Å, Pr–Se 3.0 per nm² at 3.04–3.05 Å, Pr–Bi 3.0 per nm² at 3.66 Å", "structure": {"cell_A": [[3.884, 0.0, 0.0], [0.0, 16.889, 0.0], [0.0, 0.0, 48.0]], "symbols": "O Bi Se Bi O O Bi Se Bi O O Bi Se Bi O O Bi Se Bi O O Bi Se Bi O O Bi Se Bi O O Bi Se Bi O O Bi Se Bi O O Bi Se Bi O O Bi Se Bi O O Bi Se Bi O O Bi Se Bi O O Bi Se Bi O O Bi Se Bi O O Bi Se Bi O O Bi Se Bi O Pr Cd Pr Cd Pr Cd Pr Cd Pr Cd Pr Cd Pr Cd Pr Cd Pr Cd Pr Cd Pr Cd Pr Cd Pr Cd Pr Cd Pr Cd", "substrate_atoms": 80, "positions_from_the_learned_potential_A": [[1.91, 6.69, 6.69], [1.92, 4.45, 7.22], [3.87, 1.99, 7.48], [3.8, 7.52, 7.52], [3.86, 5.38, 8.03], [1.93, 4.14, 9.41], [1.94, 1.85, 9.82], [1.97, 7.63, 10.05], [3.87, 4.98, 10.37], [3.88, 2.8, 10.84], [1.94, 1.41, 12.2], [3.88, 7.6, 12.73], [1.94, 4.96, 12.9], [3.88, 2.32, 13.07], [3.88, 0.07, 13.6], [3.88, 7.17, 15.01], [3.88, 4.92, 15.55], [1.94, 2.28, 15.71], [1.94, 8.08, 15.88], [1.94, 5.83, 16.42], [3.88, 4.49, 17.82], [3.88, 2.24, 18.36], [3.88, 8.04, 18.52], [1.94, 5.4, 18.69], [1.94, 3.15, 19.23], [3.88, 1.81, 20.63], [1.94, 8.0, 21.17], [3.88, 5.36, 21.34], [1.94, 2.72, 21.5], [1.94, 0.47, 22.04], [1.94, 7.61, 23.46], [1.95, 5.43, 24.01], [0.0, 2.44, 24.1], [1.94, 0.3, 24.28], [0.0, 6.22, 24.7], [1.95, 5.56, 26.41], [0.0, 2.48, 27.84], [0.0, 16.63, 27.33], [0.0, 6.53, 26.88], [0.0, 5.16, 28.68], [3.86, 15.13, 6.69], [3.86, 12.89, 7.22], [1.93, 10.44, 7.48], [1.86, 15.97, 7.52], [1.92, 13.82, 8.03], [3.88, 12.58, 9.41], [3.88, 10.29, 9.82], [0.03, 16.08, 10.05], [1.93, 13.43, 10.37], [1.93, 11.24, 10.84], [3.88, 9.85, 12.2], [1.94, 16.04, 12.73], [3.88, 13.4, 12.9], [1.94, 10.76, 13.07], [1.94, 8.51, 13.6], [1.94, 15.61, 15.01], [1.94, 13.36, 15.55], [3.88, 10.72, 15.71], [3.88, 16.53, 15.88], [3.88, 14.27, 16.42], [1.94, 12.93, 17.82], [1.94, 10.68, 18.36], [1.94, 16.49, 18.52], [3.88, 13.85, 18.69], [3.88, 11.59, 19.23], [1.94, 10.25, 20.63], [3.88, 16.44, 21.17], [1.94, 13.81, 21.34], [3.88, 11.17, 21.5], [3.88, 8.91, 22.04], [0.0, 15.98, 23.47], [0.0, 13.84, 23.95], [1.94, 10.94, 24.08], [3.88, 8.78, 24.22], [1.94, 14.5, 24.97], [0.0, 13.01, 26.44], [0.0, 10.79, 27.34], [1.95, 8.28, 28.86], [1.95, 13.93, 27.09], [1.94, 11.77, 27.82], [1.95, 5.42, 41.31], [0.01, 2.61, 41.19], [1.94, 2.61, 38.51], [0.01, 5.43, 38.68], [1.95, 5.43, 35.83], [0.01, 2.62, 35.83], [1.95, 2.61, 33.27], [0.01, 5.41, 32.81], [1.95, 5.2, 29.84], [0.0, 2.37, 30.79], [1.95, 16.68, 41.31], [0.01, 13.87, 41.19], [1.94, 13.87, 38.51], [0.01, 16.69, 38.68], [1.95, 16.69, 35.83], [0.01, 13.88, 35.83], [1.94, 14.0, 33.15], [0.01, 16.72, 32.67], [1.94, 16.78, 29.62], [0.01, 14.01, 30.58], [1.95, 11.05, 41.31], [0.01, 8.24, 41.19], [1.94, 8.24, 38.51], [0.01, 11.06, 38.68], [1.95, 11.06, 35.83], [0.01, 8.25, 35.83], [1.95, 8.22, 33.26], [0.01, 11.15, 32.96], [1.94, 11.13, 30.1], [0.01, 8.19, 30.79]], "relaxed_positions_A": [[1.91, 6.69, 6.69], [1.92, 4.45, 7.22], [3.87, 1.99, 7.48], [3.8, 7.52, 7.52], [3.86, 5.38, 8.03], [1.93, 4.14, 9.41], [1.94, 1.85, 9.82], [1.97, 7.63, 10.05], [3.87, 4.98, 10.37], [3.88, 2.8, 10.84], [1.94, 1.41, 12.2], [3.88, 7.6, 12.73], [1.94, 4.96, 12.9], [3.88, 2.32, 13.07], [3.88, 0.07, 13.6], [3.88, 7.17, 15.01], [3.88, 4.92, 15.55], [1.94, 2.28, 15.71], [1.94, 8.08, 15.88], [1.94, 5.83, 16.42], [3.88, 4.49, 17.82], [3.88, 2.24, 18.36], [3.88, 8.04, 18.52], [1.94, 5.4, 18.69], [1.94, 3.15, 19.23], [3.88, 1.81, 20.63], [1.94, 8.0, 21.17], [3.88, 5.36, 21.34], [1.94, 2.72, 21.5], [1.94, 0.47, 22.04], [1.94, 7.61, 23.46], [1.94, 5.43, 24.05], [-0.0, 2.45, 24.06], [1.94, 0.27, 24.27], [0.0, 6.23, 24.72], [1.94, 5.53, 26.41], [0.0, 2.51, 27.73], [0.0, 16.67, 27.39], [0.0, 6.48, 26.94], [0.0, 5.17, 28.73], [3.86, 15.13, 6.69], [3.86, 12.89, 7.22], [1.93, 10.44, 7.48], [1.86, 15.97, 7.52], [1.92, 13.82, 8.03], [3.88, 12.58, 9.41], [3.88, 10.29, 9.82], [0.03, 16.08, 10.05], [1.93, 13.43, 10.37], [1.93, 11.24, 10.84], [3.88, 9.85, 12.2], [1.94, 16.04, 12.73], [3.88, 13.4, 12.9], [1.94, 10.76, 13.07], [1.94, 8.51, 13.6], [1.94, 15.61, 15.01], [1.94, 13.36, 15.55], [3.88, 10.72, 15.71], [3.88, 16.53, 15.88], [3.88, 14.27, 16.42], [1.94, 12.93, 17.82], [1.94, 10.68, 18.36], [1.94, 16.49, 18.52], [3.88, 13.85, 18.69], [3.88, 11.59, 19.23], [1.94, 10.25, 20.63], [3.88, 16.44, 21.17], [1.94, 13.81, 21.34], [3.88, 11.17, 21.5], [3.88, 8.91, 22.04], [-0.0, 15.99, 23.47], [0.0, 13.83, 24.03], [1.94, 10.94, 24.07], [3.88, 8.77, 24.21], [1.94, 14.56, 24.94], [-0.0, 13.16, 26.33], [0.0, 10.73, 27.44], [1.94, 8.42, 28.74], [1.94, 13.97, 27.09], [1.94, 11.82, 27.76], [1.94, 5.56, 41.21], [0.0, 2.75, 41.09], [1.94, 2.74, 38.42], [0.01, 5.57, 38.58], [1.94, 5.57, 35.73], [0.0, 2.75, 35.73], [1.94, 2.73, 33.19], [0.0, 5.55, 32.83], [1.94, 5.27, 29.96], [0.0, 2.53, 30.75], [1.94, 16.82, 41.21], [0.0, 14.01, 41.09], [1.94, 14.0, 38.42], [0.01, 16.83, 38.58], [1.94, 16.83, 35.73], [0.0, 14.01, 35.73], [1.94, 14.09, 32.99], [0.0, 16.84, 32.56], [1.94, 17.01, 29.71], [0.0, 14.19, 30.47], [1.94, 11.19, 41.21], [0.0, 8.38, 41.09], [1.94, 8.37, 38.42], [0.01, 11.2, 38.58], [1.94, 11.2, 35.73], [0.0, 8.38, 35.73], [1.94, 8.35, 33.17], [0.0, 11.22, 32.96], [1.94, 11.27, 30.11], [0.0, 8.3, 30.69]], "largest_force_eV_per_A": 0.056}, "notes_on_the_results": {"warnings": ["The Fermi level has reached r²SCAN's own conduction band, whose carriers hold it back, so the barriers are less sure. The edges are read just behind the relaxed atoms.", "The joined cell has rearranged, moving an atom of Bi in Bi₂O₂Se by 2.2 Å, and another search could end elsewhere.", "The crystals have begun to react or mix, and the values include that. These atoms have lost at least half of their shortest bonds to their own crystal, and are bonded to the other: 1 Bi of Bi₂O₂Se (from O to Cd).", "The comparison with measurements had no search of the whole zone, and took every spin–orbit shift from r²SCAN, so it doesn't test how the edges of Bi₂O₂Se are found here."], "why_null": "Values of electron_barrier_eV, hole_barrier_eV and interface_dipole_eV that aren't known to be sound are left out."}, "run_times": ["structure search with the learned potential PET-MAD and D3 (110 atoms): 228 s on 16 vCPUs (AMD EPYC).", "r²SCAN+rVV10 potentials and edges of a bulk crystal in our DFT code (5 atoms): 5 s on 16 vCPUs (AMD EPYC).", "HSE06 band edges of a bulk crystal in our DFT code (5 atoms): 6 s on 16 vCPUs (AMD EPYC).", "r²SCAN+rVV10 relaxation of a slab in our DFT code, 2 runs (80 to 110 atoms): 127 to 1,181 s each on 16 vCPUs (Intel Xeon).", "r²SCAN+rVV10 single point of a slab in our DFT code, 3 runs (30 to 110 atoms): 60 to 458 s each on 16 vCPUs (Intel Xeon).", "r²SCAN+rVV10 relaxation of a slab in our DFT code (30 atoms): 248 s on 16 vCPUs (Intel Xeon).", "HSE06 band edges of Bi₂O₂Se, at listed points and over the zone, in our DFT code (5 atoms): 14 s on 16 vCPUs (AMD EPYC).", "HSE06 band edges of Bi₂O₂Se over the zone, without and with spin–orbit coupling, each started from r²SCAN, in our DFT code (5 atoms): 34 s on 16 vCPUs (Intel Xeon)."]}